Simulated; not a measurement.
{"formula": "SrSb2F12", "space_group": "P-1", "property": "phonon spectrum", "method": {"name": "harmonic phonons by finite displacements in r²SCAN+rVV10", "program": "The DFT code for the forces and phonopy 4.13 for the interpolation, with our own scripts for the force constants and sums", "known_error": "In our tests of r²SCAN on insulators without moments, the highest optical frequency at Γ, without any longitudinal shift, was typically 1.3% from the measured one (91 crystals) and the entropy at 298 K 1.2% (62), with nine in ten within about 6 and 4%, but one soft polar mode was 30% too low."}, "notes": ["The force constants are from frozen waves at 8 distinct wavevectors, on a superlattice that is at least 9 Å across.", "The LO–TO splitting is from Born charges and ε∞ found by perturbation theory with r²SCAN.", "The optical frequencies at Γ are without the shift of the longitudinal modes.", "The sums over the modes are given whether or not the crystal survives to each temperature, and leave out anharmonicity and thermal expansion.", "An instability between the calculated wavevectors could be missed, as could a weak one to a uniform strain.", "The Debye temperature is that of a Debye spectrum with the same mean frequency, and can lie far from the usual one, which rests on the sound waves.", "The dispersion's lines are in the reciprocal axes of the conventional cell, and run from Γ up to the wave that doubles the primitive cell. A point with * is interpolated, which is least sure for the lowest branches, and can make a real mode imaginary. At ζ = 0 the longitudinal modes have their shift for that direction. On a superlattice under 10 Å across, a low mode with * can be off by half or more, as one was in our test of HfVGe.", "Wavevectors q are in the reciprocal axes of the conventional cell.", "The values leave out spin–orbit coupling.", "The remaining notes are on the crystal's structure and ground state.", "The gap of a halide in r²SCAN+rVV10 is typically 25 to 35% too narrow, by our tests."], "caution": "Some of these results are doubtful; see the notes after them.", "values": {"has_imaginary_modes": false, "highest_frequency_cm-1": 725, "optical_frequencies_at_gamma_cm-1": [56, 75, 83, 84, 96, 103, 109, 124, 134, 141, 153, 153, 187, 203, 209, 214, 223, 224, 246, 249, 250, 254, 264, 284, 287, 310, 316, 322, 325, 333, 510, 522, 529, 541, 605, 619, 620, 626, 682, 683, 694, 714], "highest_longitudinal_frequency_at_gamma_cm-1": 725, "frequencies_at_zone_boundary_cm-1": {"q = (0, 0, 1/2)": [26, 36, 36, 44, 61, 84, 86, 92, 105, 119, 128, 128, 135, 149, 172, 186, 201, 202, 222, 224, 226, 246, 250, 253, 264, 275, 287, 291, 313, 323, 325, 334, 336, 510, 523, 536, 542, 618, 620, 623, 626, 683, 685, 714, 718], "q = (0, 1/2, 1/2)": [42, 59, 63, 73, 78, 89, 93, 105, 108, 111, 122, 122, 132, 146, 147, 178, 194, 205, 212, 218, 223, 247, 250, 265, 271, 279, 285, 296, 308, 314, 318, 336, 342, 508, 514, 539, 548, 608, 611, 640, 649, 682, 689, 695, 713], "q = (0, 1/2, 0)": [43, 59, 68, 76, 82, 89, 93, 100, 105, 110, 116, 122, 129, 142, 164, 179, 192, 201, 215, 219, 219, 248, 251, 265, 266, 285, 287, 299, 300, 317, 320, 336, 338, 507, 514, 541, 548, 609, 611, 640, 651, 684, 688, 696, 709], "q = (1/2, 0, 1/2)": [47, 59, 64, 69, 77, 79, 88, 90, 111, 112, 128, 133, 134, 150, 152, 177, 193, 194, 206, 216, 224, 247, 252, 260, 272, 286, 288, 298, 311, 311, 320, 335, 341, 514, 522, 528, 548, 605, 609, 633, 640, 691, 695, 695, 714], "q = (1/2, 0, 0)": [49, 58, 67, 67, 74, 83, 86, 97, 100, 119, 124, 134, 135, 145, 168, 183, 188, 197, 199, 209, 227, 249, 254, 257, 270, 280, 291, 297, 310, 312, 325, 334, 339, 514, 522, 528, 550, 602, 611, 634, 639, 690, 690, 698, 717], "q = (1/2, 1/2, 0)": [53, 63, 72, 80, 90, 97, 97, 100, 103, 110, 122, 124, 139, 139, 154, 176, 190, 193, 196, 201, 209, 253, 261, 273, 281, 283, 287, 290, 307, 318, 326, 331, 338, 505, 546, 547, 549, 608, 610, 626, 627, 688, 689, 699, 706], "q = (1/2, 1/2, 1/2)": [53, 60, 74, 82, 88, 90, 100, 100, 103, 107, 120, 121, 144, 150, 152, 174, 191, 192, 194, 201, 211, 256, 256, 274, 277, 283, 288, 291, 307, 318, 327, 332, 337, 504, 545, 546, 551, 606, 611, 626, 628, 688, 689, 701, 704]}, "dispersion_cm-1": {"(ζ, 0, 0)": {"ζ = 0": [0, 0, 0, 56, 76, 83, 85, 103, 109, 112, 134, 139, 141, 153, 156, 187, 203, 209, 214, 223, 224, 247, 250, 253, 264, 276, 284, 289, 316, 322, 325, 333, 333, 520, 522, 529, 541, 605, 620, 626, 633, 683, 690, 714, 714], "ζ = 1/4*": [28, 39, 52, 65, 78, 83, 90, 96, 110, 118, 125, 128, 138, 145, 163, 185, 195, 205, 210, 213, 224, 247, 252, 255, 270, 280, 282, 298, 312, 316, 328, 331, 338, 515, 525, 529, 543, 603, 618, 628, 638, 686, 689, 705, 717], "ζ = 1/2": [49, 58, 67, 67, 74, 83, 86, 97, 100, 119, 124, 134, 135, 145, 168, 183, 188, 197, 199, 209, 227, 249, 254, 257, 270, 280, 291, 297, 310, 312, 325, 334, 339, 514, 522, 528, 550, 602, 611, 634, 639, 690, 690, 698, 717]}, "(0, ζ, 0)": {"ζ = 0": [0, 0, 0, 56, 78, 83, 90, 103, 109, 116, 125, 137, 141, 153, 154, 187, 203, 209, 215, 223, 224, 248, 250, 253, 264, 271, 284, 300, 316, 318, 325, 330, 333, 513, 522, 529, 541, 606, 620, 626, 657, 683, 687, 702, 714], "ζ = 1/4*": [32, 37, 51, 70, 83, 86, 90, 93, 110, 115, 123, 129, 136, 140, 159, 181, 202, 205, 214, 218, 221, 246, 255, 259, 266, 277, 286, 298, 310, 315, 325, 331, 338, 511, 514, 538, 543, 606, 620, 631, 655, 684, 687, 699, 711], "ζ = 1/2": [43, 59, 68, 76, 82, 89, 93, 100, 105, 110, 116, 122, 129, 142, 164, 179, 192, 201, 215, 219, 219, 248, 251, 265, 266, 285, 287, 299, 300, 317, 320, 336, 338, 507, 514, 541, 548, 609, 611, 640, 651, 684, 688, 696, 709]}, "(0, 0, ζ)": {"ζ = 0": [0, 0, 0, 56, 75, 83, 85, 97, 103, 109, 124, 136, 141, 153, 168, 187, 203, 209, 214, 223, 224, 249, 250, 251, 264, 280, 284, 289, 316, 319, 325, 333, 337, 511, 522, 537, 541, 618, 620, 623, 626, 683, 685, 714, 718], "ζ = 1/4*": [16, 21, 28, 49, 70, 80, 92, 94, 105, 109, 125, 134, 140, 149, 170, 188, 197, 210, 218, 222, 226, 247, 250, 252, 264, 277, 286, 290, 314, 321, 325, 333, 337, 511, 522, 537, 541, 618, 620, 623, 626, 683, 685, 714, 718], "ζ = 1/2": [26, 36, 36, 44, 61, 84, 86, 92, 105, 119, 128, 128, 135, 149, 172, 186, 201, 202, 222, 224, 226, 246, 250, 253, 264, 275, 287, 291, 313, 323, 325, 334, 336, 510, 523, 536, 542, 618, 620, 623, 626, 683, 685, 714, 718]}}, "density_of_states": {"bin_width_cm-1": 40, "percent_of_modes": [1, 8, 13, 10, 6, 8, 10, 10, 7, 0, 0, 0, 3, 6, 0, 8, 1, 9, 0]}, "mean_frequency_cm-1": 303, "mean_frequency_by_element_cm-1": {"Sr": 108, "Sb": 246, "F": 328}, "debye_temperature_of_the_mean_frequency_K": 581, "widest_gap_cm-1": 152, "branch_groups": [{"branches": 21, "range_cm-1": [0, 227], "kinetic_energy_percent": {"F": 70, "Sb": 17, "Sr": 14}}, {"branches": 12, "range_cm-1": [243, 352], "kinetic_energy_percent": {"F": 89, "Sb": 10}}, {"branches": 4, "range_cm-1": [504, 552], "kinetic_energy_percent": {"F": 97}}, {"branches": 4, "range_cm-1": [602, 670], "kinetic_energy_percent": {"F": 88, "Sb": 12}}, {"branches": 4, "range_cm-1": [681, 725], "kinetic_energy_percent": {"F": 84, "Sb": 16}}], "zero_point_energy_meV_per_atom": 56.3, "vibrational_free_energy_meV_per_atom": {"50 K": 56, "100 K": 53, "200 K": 40, "298 K": 18, "600 K": -87, "1000 K": -282}, "vibrational_entropy_J_per_K_mol_atoms": {"50 K": 2.7, "100 K": 8.0, "200 K": 17.6, "298 K": 25.1, "600 K": 40.5, "1000 K": 52.8}, "isochoric_heat_capacity_J_per_K_mol_atoms": {"50 K": 5.0, "100 K": 10.6, "200 K": 17.0, "298 K": 20.2, "600 K": 23.5, "1000 K": 24.4}, "isochoric_specific_heat_at_298_K_J_per_g_K": 0.542, "mean_on_site_force_constant_N_per_m": {"Sr": 76, "Sb": 809, "F": 166}, "rms_displacement_along_one_axis_at_298_K_Å": {"Sr": 0.124, "Sb": 0.099, "F": 0.134}, "rms_displacement_along_one_axis_at_0_K_Å": {"Sr": 0.048, "Sb": 0.036, "F": 0.066}, "rms_displacement_by_axis_at_298_K_Å": {"Sr": {"a": 0.12, "b": 0.125, "c": 0.122}, "Sb": {"a": 0.1, "b": 0.097, "c": 0.1}, "F": {"a": 0.134, "b": 0.133, "c": 0.136}}}, "structure": {"cell": {"a": 4.785, "b": 4.815, "c": 8.762, "alpha": 100.92, "beta": 91.37, "gamma": 97.77}, "sites": [["Sr", "1a", 0, 0, 0], ["Sb", "2i", 0.4113, 0.3062, 0.7246], ["F", "2i", 0.1704, 0.9541, 0.717], ["F", "2i", 0.1295, 0.4531, 0.8615], ["F", "2i", 0.2404, 0.4049, 0.555], ["F", "2i", 0.3559, 0.3358, 0.2115], ["F", "2i", 0.3041, 0.8594, 0.3832], ["F", "2i", 0.4425, 0.7946, 0.0872]], "relaxed_in": "r²SCAN+rVV10", "starting_structure": "a guess, made by putting other elements into another crystal's structure, and relaxing or resizing it with learned potentials"}, "ground_state": {"method": "r²SCAN+rVV10", "program": "dft", "energy_above_hull_meV_per_atom": 0, "magnetic_order": "none"}, "notes_on_the_results": {"notes": ["The zone's boundary is listed only where a wave doubles the cell. The softest mode there has 42% of its kinetic energy on F, 40% on Sb and 18% on Sr, and moves the atoms mostly along a. F moves furthest.", "The displacements are rough, since they rest on long waves that slide layers, chains or molecules past one another.", "The remaining notes are on the crystal's structure and ground state.", "The crystal's relaxation moved far from the starting structure."]}, "run_times": {"this_property": ["r²SCAN+rVV10 single point, 49 runs (15 atoms, 64 k-points): 18 to 24 s each on 4 vCPUs (AMD EPYC), summing to 17 min.", "r²SCAN+rVV10 single point, 168 runs (30 atoms, 32 k-points): 7 to 17 s each on 16 vCPUs (AMD EPYC), summing to 34 min.", "r²SCAN DFPT permittivity and Born charges with their ground state (15 atoms, 48 k-points, further k-points of its own for the field's response): 15 s on 16 vCPUs (AMD EPYC).", "phonopy, phonon spectrum and thermal properties from given force constants (15 atoms): 8 s on 4 vCPUs (AMD EPYC).", "phonopy, phonon density of states from given force constants (15 atoms): 4 s on 4 vCPUs (AMD EPYC).", "phonopy, phonon dispersion from given force constants (15 atoms): 2 s on 4 vCPUs (AMD EPYC).", "Together these used 10 vCPU-hours."]}}